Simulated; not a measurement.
{"formula": "BaRh5As2", "space_group": "Immm", "property": "plasma frequency and Fermi velocity", "method": {"name": "r²SCAN", "program": "The DFT code and BoltzTraP2 26.3.1", "known_error": "In our tests on 28 metals, its plasma frequencies missed the measured ones by 13% in the median and were mostly too high, most of all in the magnets Fe and FeSn, at 1.7 and 2.6 times the measured."}, "notes": ["BoltzTraP2 interpolated the bands from 268 irreducible k-points. The sums over the Fermi surface are at 300 K, without spin–orbit coupling. The plasma frequency is Drude's, unscreened. All electrons are taken to have one mean free path λ, which isn't calculated. Correlations that make electrons heavier are left out."], "values": {"plasma_frequency_eV": 3.33, "rms_fermi_velocity_1e5_m_per_s": 4.08, "resistivity_times_mean_free_path_1e-16_ohm_m2": 19.7, "lowest_plasma_frequency_eV": 2.96, "highest_plasma_frequency_eV": 3.75, "resistivity_times_mean_free_path_along_best_axis_1e-16_ohm_m2": 16.4, "resistivity_times_mean_free_path_along_worst_axis_1e-16_ohm_m2": 23.6}, "structure": {"cell": {"a": 3.974, "b": 7.027, "c": 9.984}, "sites": [["Ba", "2a", 0, 0, 0], ["Rh", "2d", 0.5, 0, 0.5], ["Rh", "8l", 0, 0.1924, 0.3464], ["As", "4j", 0.5, 0, 0.2643]], "relaxed_in": "r²SCAN", "starting_structure": "a guess, made by putting other elements into a known structure and scaling its cell"}, "ground_state": {"method": "r²SCAN", "program": "dft", "energy_above_hull_meV_per_atom": 62, "magnetic_order": "none"}, "notes_on_the_results": {"notes": ["The plasma frequency is 3.75 eV along a, 3.23 along c and 2.96 along b, with a root mean square of 3.33. On their own k-mesh, these sums have 0.44 states per eV and atom at the Fermi level.", "The resistivity times λ is 16.4 × 10⁻¹⁶ Ω m² along a, 20.4 along c and 23.6 along b, with a harmonic mean of 19.7."]}, "run_times": {"this_property": ["r²SCAN single point with band energies (8 atoms, 320 k-points, bands at 98 k-points): 19 s on 4 vCPUs (AMD EPYC).", "r²SCAN single point with band energies, 2 runs (8 atoms, 320 k-points): 14 s (bands at 320 k-points) and 16 s (bands at 268 k-points) on 16 vCPUs (AMD EPYC).", "BoltzTraP2, band interpolation and Boltzmann transport, 2 runs (8 atoms): 3 s (5 bands, 98 irreducible k-points) and 4 s (6 bands, 268 irreducible k-points) on 4 vCPUs (AMD EPYC).", "Together these used 9.7 vCPU-minutes."]}}